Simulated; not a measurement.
{"formula": "In2SiS3", "space_group": "P-1", "property": "Seebeck coefficient against doping and temperature", "of": {"carriers": "holes"}, "method": {"name": "Boltzmann equation at a constant relaxation time, on r²SCAN's bands with spin–orbit coupling and without rVV10", "program": "The DFT code and BoltzTraP2 26.3.1", "known_error": "In our tests on 18 doped crystals with gaps under 1 eV in r²SCAN, it missed 76 measured coefficients by 24 μV/K in the median, and nine in ten by under 100."}, "notes": ["BoltzTraP2 interpolated the bands from 571 k-points that symmetry leaves distinct, and misses further points near the edges by about 1 meV.", "Each mass is that of one parabolic band with as many holes and the same conductivity or Seebeck coefficient. Those are of the holes alone, and count the undoped crystal's own among them.", "The values without an axis are for grains of all orientations side by side. In so low a symmetry the axes are the conductivity's principal ones, which are found anew at each doping and temperature.", "While one sign of carrier conducts, the coefficient depends on how the relaxation time changes with energy, and not on its length. The second set of values has scattering in proportion to the density of states, which in doped crystals missed measurements by more, nearly always falling short, and sometimes had the wrong sign.", "The highest power factor is sought among the dopings of 10¹⁷ to 10²¹ per cm³ that give the coefficient the carriers' own sign, and leave the Fermi level within 0.5 eV of the gap.", "Doping only moves the Fermi level in the static crystal's bands, which is crude at 10²¹ per cm³. Phonon drag and polarons are left out, and whether the crystal can be so doped or so heated isn't calculated."], "caution": "Some of these results are doubtful; see the notes after them.", "structure": {"cell": {"a": 6.379, "b": 6.73, "c": 8.462, "alpha": 107.47, "beta": 94.14, "gamma": 116.65}, "sites": [["In", "2i", 0.0952, 0.361, 0.1767], ["In", "2i", 0.3612, 0.2504, 0.5639], ["Si", "2i", 0.4534, 0.0316, 0.1673], ["S", "2i", 0.1092, 0.9488, 0.2095], ["S", "2i", 0.279, 0.8249, 0.6094], ["S", "2i", 0.4385, 0.728, 0.9718]], "relaxed_in": "r²SCAN+rVV10", "starting_structure": "a guess, made by putting other elements into another crystal's structure, and relaxing or resizing it with learned potentials"}, "values": {"net_doping_per_cm3": [1e+18, 1e+19, 1e+20, 1e+21], "seebeck_coefficient_microvolt_per_K": {"300 K": [460, 263, 89, 18], "600 K": [534, 338, 150, 36], "900 K": [297, 377, 192, 56]}, "seebeck_coefficient_with_scattering_by_density_of_states_microvolt_per_K": {"300 K": [432, 237, 67, -6], "600 K": [502, 306, 118, -6], "900 K": [395, 342, 151, -1]}, "seebeck_coefficient_by_axis_microvolt_per_K": {"best conducting": {"300 K": [456, 260, 85, 20], "600 K": [529, 333, 145, 39], "900 K": [229, 374, 187, 60]}, "second": {"300 K": [460, 263, 89, 17], "600 K": [534, 339, 151, 34], "900 K": [362, 376, 194, 53]}, "third": {"300 K": [485, 288, 105, 14], "600 K": [558, 361, 168, 33], "900 K": [392, 399, 208, 55]}}, "conductivity_over_relaxation_time_1e18_per_ohm_m_s": {"300 K": [0.057, 0.57, 5.6, 37], "600 K": [0.055, 0.55, 5.3, 36], "900 K": [0.089, 0.52, 5.0, 35]}, "conductivity_over_relaxation_time_by_axis_1e18_per_ohm_m_s": {"best conducting": {"300 K": [0.094, 0.93, 8.7, 55], "600 K": [0.087, 0.87, 8.2, 54], "900 K": [0.14, 0.81, 7.6, 52]}, "second": {"300 K": [0.067, 0.67, 6.5, 44], "600 K": [0.065, 0.64, 6.3, 43], "900 K": [0.11, 0.62, 6.0, 41]}, "third": {"300 K": [0.012, 0.12, 1.4, 13], "600 K": [0.014, 0.14, 1.5, 12], "900 K": [0.023, 0.14, 1.5, 12]}}, "undoped_seebeck_coefficient_microvolt_per_K": {"600 K": -23, "900 K": -5}, "undoped_seebeck_coefficient_with_scattering_by_density_of_states_microvolt_per_K": {"600 K": 269, "900 K": 225}, "undoped_seebeck_coefficient_by_axis_microvolt_per_K": {"best conducting": {"600 K": -258, "900 K": -177}, "second": {"600 K": 332, "900 K": 256}, "third": {"600 K": 217, "900 K": 153}}, "undoped_conductivity_over_relaxation_time_1e18_per_ohm_m_s": {"600 K": 0.0031, "900 K": 0.071}, "undoped_conductivity_over_relaxation_time_by_axis_1e18_per_ohm_m_s": {"best conducting": {"600 K": 0.0055, "900 K": 0.13}, "second": {"600 K": 0.0032, "900 K": 0.073}, "third": {"600 K": 0.00062, "900 K": 0.016}}, "undoped_carriers_of_each_sign_per_cm3": {"600 K": 2.9e+16, "900 K": 7.2e+17}, "fermi_level_below_the_valence_band_top_eV": {"300 K": [-0.08, -0.02, 0.09, 0.46], "600 K": [-0.21, -0.08, 0.07, 0.45], "900 K": [-0.33, -0.17, 0.04, 0.43]}, "conductivity_mass_in_electron_masses": {"300 K": [0.49, 0.49, 0.51, 0.76], "600 K": [0.51, 0.51, 0.53, 0.78], "900 K": [0.54, 0.54, 0.56, 0.81]}, "seebeck_mass_in_electron_masses": {"300 K": [0.77, 0.76, 0.67, 0.6], "600 K": [0.69, 0.69, 0.65, 0.61], "900 K": [0.66, 0.66, 0.64, 0.64]}, "highest_power_factor_over_relaxation_time_1e10_W_per_m_K2_s": {"300 K": 5.2, "600 K": 12, "900 K": 19}, "doping_at_that_power_factor_per_cm3": {"300 K": 4e+19, "600 K": 9e+19, "900 K": 2e+20}, "seebeck_coefficient_at_that_power_factor_microvolt_per_K": {"300 K": 154, "600 K": 155, "900 K": 157}, "gap_of_these_bands_eV": 0.81}, "ground_state": {"method": "r²SCAN+rVV10", "program": "dft", "energy_above_hull_meV_per_atom": 83, "magnetic_order": "none"}, "notes_on_the_results": {"notes": ["The undoped crystal's own electrons and holes change the coefficient by 10 μV/K or more up to 10¹⁸ per cm³ at 900 K, and the second set's often at heavier doping and lower temperature too. Those values hang on the gap, and on giving electrons and holes the same relaxation time. r²SCAN usually makes a gap too narrow. HSE06 gives these bands a gap of 1.02 eV.", "The bands have a gap of 0.81 eV, against a gap of 0.83 eV without spin–orbit coupling.", "Within 0.3 eV of their top, the valence bands have maxima at the zone-boundary point k = (0.5, −0.5, 0) (one valley). Here k is in the reciprocal axes of the conventional cell. Valleys with a barrier of under 15 meV between them count as one.", "The undoped values hang on the gap, and the coefficient above all on the assumption that electrons and holes have the same relaxation time. At 600 and 900 K the two sets disagree even in its sign, so the bands alone don't settle it. At 600 K they hold only for a perfect crystal, since a real one's defects can outnumber so few carriers. At 300 K the gap is too wide for the sums to give them.", "The remaining notes are on the crystal's structure and ground state.", "The crystal's strongest bonds, judged by their lengths, formed layers before its relaxation, and now form a three-dimensional network.", "At its size, the gap in r²SCAN+rVV10 is typically 20 to 40% too narrow, by our tests, and can be under half the real one."]}, "run_times": {"this_property": ["r²SCAN single point (12 atoms, 48 k-points): 10 s on 4 vCPUs (Intel Xeon).", "r²SCAN single point (12 atoms, 144 k-points): 9 s on 16 vCPUs (AMD EPYC).", "r²SCAN single point with band energies, 3 runs (12 atoms, 90 k-points): from 9 s (bands at 61 k-points) to 11 s (bands at 252 k-points) on 16 vCPUs (AMD EPYC), summing to 29 s.", "r²SCAN+SOC single point with band energies, 3 runs (12 atoms, 80 k-points): from 29 s (bands at 74 k-points) to 52 s (bands at 265 k-points) on 16 vCPUs (AMD EPYC), summing to 2.1 min.", "BoltzTraP2, band interpolation and Boltzmann transport (12 atoms, 6 bands, 571 irreducible k-points): 9 s on 4 vCPUs (Intel Xeon).", "BoltzTraP2, band interpolation and search for valleys (12 atoms, 6 bands, 571 irreducible k-points): 7 s on 4 vCPUs (Intel Xeon).", "Together these used 46 vCPU-minutes."]}}